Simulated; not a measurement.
{"series": "Wet etching by peracetic acid with HF, as an oxidant, with 3 further water molecules: MH₂(OH)–M′H₃", "what_changes": "the elements M and M′", "about": "These values are gathered from the members' own records, and the series may have further members that aren't given here. A pair of members is compared in the methods that have both. The methods disagree on it if two put it in opposite orders, each by more than any stated margin, and it's otherwise too close to tell if one is within that margin. Signs are counted likewise. A percentage is null where the mean size is within the margin. Agreement between methods doesn't show that they're right.", "quantities": [{"quantity": "the free-energy barrier at 25 °C, in kJ/mol, as the largest rise from the separate reactants, their complex or an intermediate", "methods_and_checks": ["Each cluster is a free molecule, whose name gives the bond that breaks after a dash, or as atoms 1 and 2 of its SMILES, and one step's rate isn't a film's etch rate. The functionals' values are def2-TZVPD single points by PySCF 2.15.1, in SMD water unless another continuum is named, on B3LYP-D4's structures, which a learned potential proposed, and with B3LYP-D4's vibrations. Any CCSD(T) is Psi4 1.11's DLPNO, with MP2's correction to the basis limit and ωB97M-V's solvation. The separate reactants are the cluster alone, and the etchant with its waters, each at 1 mol/L but for water, which is pure. Every method's barrier is along the path whose top is the lowest found by ωB97M-V, though it may start from a minimum beside that path, and every method's highest free energy is on that same path, which needn't be the lowest by the other methods. These calculations missed their check against measurements. ωB97M-V's barriers are 13 kJ/mol (17%) off on average for molecules in water, and order 49 of 53 clearly different pairs rightly, but its differences are about as far off as the measured ones are large. Against films' etch rates it's 27 kJ/mol (30%) off for Si, Ge and their compounds, and 44 (54%) too low for metals' oxides. It orders only 24 of 35 clear pairs of films rightly, and wrongly makes nitride faster than silica in dilute HF, and Ge slower than Si in H₂O₂.", "In our oxidations by peroxides, ωB97M-V is on average 14 kJ/mol (about 12% of the barrier) above CCSD(T) at 100 highest saddles whose O–O is over 1.7 Å, by up to 49, but on average level with it at 292 shorter ones. So a barrier with a long O–O is probably too high, and its choice between two mechanisms with unlike O–O lengths is unreliable.", "The products' complex is the lowest oxidised form that was found, which may lie further steps beyond the last saddle.", "The etchant's parts start together, and the cost of bringing them together from a dilute bath is left out."], "members": [{"member": "SiH₂(OH)–SiH₃", "note": "Oxidation in several steps. Its zero leaves out the coming together of C₂H₄O₃ and HF from a dilute bath, whose free energy is +7 kJ/mol by ωB97M-V at 1 mol/L, from three waters round each.", "ωB97M-V": 85.7, "PBE0-D3(BJ)": 71.2, "r²SCAN-D4": 55.9, "LC-ωPBE-D3(BJ)": 98.9, "ωB97M-V in C-PCM": 90.3}, {"member": "SiH₂(OH)–GeH₃", "note": "Oxidation in several steps. Its zero leaves out the coming together of C₂H₄O₃ and HF from a dilute bath, whose free energy is +7 kJ/mol by ωB97M-V at 1 mol/L, from three waters round each.", "ωB97M-V": 81.3, "PBE0-D3(BJ)": 80.0, "LC-ωPBE-D3(BJ)": 97.5, "ωB97M-V in C-PCM": 92.5}, {"member": "GeH₂(OH)–SiH₃", "note": "Oxidation in several steps. Its zero leaves out the coming together of C₂H₄O₃ and HF from a dilute bath, whose free energy is +7 kJ/mol by ωB97M-V at 1 mol/L, from three waters round each.", "ωB97M-V": 86.4, "PBE0-D3(BJ)": 86.3, "r²SCAN-D4": 82.4, "LC-ωPBE-D3(BJ)": 105.7, "ωB97M-V in C-PCM": 97.5}, {"member": "GeH₂(OH)–GeH₃", "note": "Oxidation in several steps. Its zero leaves out the coming together of C₂H₄O₃ and HF from a dilute bath, whose free energy is +7 kJ/mol by ωB97M-V at 1 mol/L, from three waters round each.", "ωB97M-V": 110.2, "PBE0-D3(BJ)": 95.6, "r²SCAN-D4": 65.5, "LC-ωPBE-D3(BJ)": 135.3, "ωB97M-V in C-PCM": 109.6}]}, {"quantity": "the path's highest free energy above the separate reactants at 25 °C, in kJ/mol", "methods_and_checks": ["Each cluster is a free molecule, whose name gives the bond that breaks after a dash, or as atoms 1 and 2 of its SMILES, and one step's rate isn't a film's etch rate. The functionals' values are def2-TZVPD single points by PySCF 2.15.1, in SMD water unless another continuum is named, on B3LYP-D4's structures, which a learned potential proposed, and with B3LYP-D4's vibrations. Any CCSD(T) is Psi4 1.11's DLPNO, with MP2's correction to the basis limit and ωB97M-V's solvation. The separate reactants are the cluster alone, and the etchant with its waters, each at 1 mol/L but for water, which is pure. Every method's barrier is along the path whose top is the lowest found by ωB97M-V, though it may start from a minimum beside that path, and every method's highest free energy is on that same path, which needn't be the lowest by the other methods. These calculations missed their check against measurements. ωB97M-V's barriers are 13 kJ/mol (17%) off on average for molecules in water, and order 49 of 53 clearly different pairs rightly, but its differences are about as far off as the measured ones are large. Against films' etch rates it's 27 kJ/mol (30%) off for Si, Ge and their compounds, and 44 (54%) too low for metals' oxides. It orders only 24 of 35 clear pairs of films rightly, and wrongly makes nitride faster than silica in dilute HF, and Ge slower than Si in H₂O₂.", "In our oxidations by peroxides, ωB97M-V is on average 14 kJ/mol (about 12% of the barrier) above CCSD(T) at 100 highest saddles whose O–O is over 1.7 Å, by up to 49, but on average level with it at 292 shorter ones. So a barrier with a long O–O is probably too high, and its choice between two mechanisms with unlike O–O lengths is unreliable.", "The products' complex is the lowest oxidised form that was found, which may lie further steps beyond the last saddle.", "The etchant's parts start together, and the cost of bringing them together from a dilute bath is left out."], "members": [{"member": "SiH₂(OH)–SiH₃", "ωB97M-V": 85.7, "PBE0-D3(BJ)": 71.2, "r²SCAN-D4": 55.9, "LC-ωPBE-D3(BJ)": 98.9, "ωB97M-V in C-PCM": 90.3}, {"member": "SiH₂(OH)–GeH₃", "ωB97M-V": 81.3, "PBE0-D3(BJ)": 80.0, "LC-ωPBE-D3(BJ)": 97.5, "ωB97M-V in C-PCM": 92.5}, {"member": "GeH₂(OH)–SiH₃", "ωB97M-V": 86.4, "PBE0-D3(BJ)": 86.3, "r²SCAN-D4": 82.4, "LC-ωPBE-D3(BJ)": 105.7, "ωB97M-V in C-PCM": 97.5}, {"member": "GeH₂(OH)–GeH₃", "ωB97M-V": 110.2, "PBE0-D3(BJ)": 95.6, "r²SCAN-D4": 65.5, "LC-ωPBE-D3(BJ)": 135.3, "ωB97M-V in C-PCM": 109.6}]}]}